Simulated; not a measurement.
{"property": "cleavage with guests", "host": "Si", "host_structure": "diamond-cubic", "plane": "(1 1 0)", "guest": "Li between sites", "coverage": "1.19 per nm², which is 1 in 4 of the plane's own cells", "series": ["The cleavage of diamond-cubic Si on (1 1 0), with guests between sites, 1 in 4 cells", "The cleavage of diamond-cubic Si on (1 1 0), with Li between sites"], "definition": "The guests lie in an ordered sheet at the cut. The work of separation is the energy to part the crystal at a cut, per unit area, and so is the sum of the two new faces' energies. The rigid one moves the two sides apart with no atom relaxed, and the traction is its slope with the opening. The relaxed work's change for each guest is the guest's energy on the new face less that in the crystal, which is the segregation energy in Rice and Wang's theory of embrittlement. A negative one weakens the crystal. The number of guests is fixed, as in a fast fracture, and every cell is neutral. The relaxed work takes them from their lowest form in the crystal to their lowest on a face, and the rigid one parts the crystal as it has relaxed around them. The rigid values are those of one cut. The cut one layer further along, or one that leaves the guests on the other half, can be weaker. Other defects of the same atoms in the crystal, such as a guest on a host atom's site, with that atom pushed out, weren't searched, and may be lower. The z axis is the plane's normal, so a slab's upper face is (1 1 0).", "method": "r²SCAN in VASP 6.6.1 (a patched build), on 72 sites that are 17.3 Å thick, in a cell of 9.42 × 9.42 Å at 71°, with about 12.5 Å of vacuum once they're apart. The learned potential PET-MAD ranked the plane's cuts, of which r²SCAN's lowest was taken, and searched the clean faces for a reconstruction in this cell. It then relaxed the guest from a grid over the faces and from just under them, and from the crystal's empty spheres and bonds near the cut, in 345 relaxations. r²SCAN relaxed the lowest forms, and every value and structure here is DFT's. In the crystal the plane's lattice and the cell's lean were held, and its height relaxed on the coarser mesh, so the traction at no opening isn't quite zero. Moments were tried with the guest in the crystal and on a face. Proposed forms in which a layer peels off, or a whole dense plane of a clean face slides onto other sites, were left out, since in a metastable crystal they begin another phase. The slab's middle, with 24 of its atoms, was held as in the crystal. The rest was relaxed on 8 k-points, and the energy is on 15 k-points, with Gaussian smearing of 0.1 eV and, where its faces differ, a dipole correction. A relaxation had that only if the slab has a gap and its two vacuum levels differ by over 1 eV. The closed cell has the same points in the plane, and its cut was opened by lengthening its third vector, with fewer points along that as it opens. All values are from plane waves to 600 eV and the PAW datasets Si and Li_sv_GW. Stresses were corrected for the basis's Pulay stress. Moments, parallel on each face, were tried on the atoms that lose bonds, in the rigid cut and in any low slab with a gap under 0.6 eV. A magnetic state is given if it's over 4 meV lower, so where moments are just setting in, a traction can be too high by a few per cent of the peak. PBEsol and r²SCAN+rVV10 repeated the key energies, and the traction at r²SCAN's peak, as single points on its structures, strained to their own lattices, but for r²SCAN+rVV10, which is on r²SCAN's. HSE06 repeated the relaxed work on the unstrained structures and 3 k-points, with r²SCAN's change to the finer mesh added. The other functionals had the starting moments of r²SCAN's magnetic states, and tried no others. Bader's charges are from critic2. Its grid moves them by up to 0.03 e among the perfect crystal's like atoms, whose mean is given. In Si's buckled faces they make the raised atoms positive, though those are usually held to take the electrons, so they aren't a measure of how the dangling bonds are filled. Neighbours are listed out to 2.87 Å, or to 1.22 times the nearest one's distance if that is more, and gaps are those on the k-mesh. There is no spin–orbit coupling, zero-point motion or temperature.", "known_errors": "Values of this sort haven't been checked against measurements. In a few tests, a finer k-mesh, a thicker slab or single points in a second code, our DFT code, moved a guest's change in the relaxed work by about 0.01 eV, or under 1% of its cell's work. A harder search of 9 random cases moved none by over 0.01 eV. Those forms are included, but a face, or a guest on a site, may have a lower one too. The changes in the rigid work and the traction depend far more on the guest's form, and on how it lies to the cut: with N in AlN, two equally low forms give the first as 0.0 and −1.0 eV. ", "doubts": ["Some of these results are doubtful; see the notes after them."], "change_in_the_relaxed_work_eV_per_guest": {"r2SCAN": -1.81, "PBEsol": -1.18, "r2SCAN+rVV10": -1.76, "HSE06": -1.86}, "agreement_on_that_change": "The methods agree on the sign. They span 0.68 eV, or 41% of their mean size.", "change_in_the_relaxed_work_percent": {"r2SCAN": -10.0, "PBEsol": -7.1, "r2SCAN+rVV10": -9.0, "HSE06": -10.2}, "change_in_the_rigid_work_eV_per_guest": {"r2SCAN": -1.3, "PBEsol": -1.16, "r2SCAN+rVV10": -1.31}, "change_in_the_peak_traction_percent": {"r2SCAN": -7.7, "PBEsol": -6.3, "r2SCAN+rVV10": -7.4}, "agreement_on_the_traction's_change": "The methods agree on the sign. They span 1.4 percentage points, or 20% of their mean size.", "relaxed_work_of_separation_J_per_m2": {"with_guests": {"r2SCAN": 3.12, "PBEsol": 2.99, "r2SCAN+rVV10": 3.39, "HSE06": 3.14}, "clean": {"r2SCAN": 3.47, "PBEsol": 3.22, "r2SCAN+rVV10": 3.73, "HSE06": 3.5}}, "peak_traction_GPa": {"with_guests": {"r2SCAN": 23.6, "PBEsol": 22.9, "r2SCAN+rVV10": 24.1}, "clean": {"r2SCAN": 25.6, "PBEsol": 24.4, "r2SCAN+rVV10": 26.0}}, "cut": {"bonds_broken_in_the_cell": "8 Si–Si of 2.36 Å", "outermost_atoms": "8 Si on both faces", "gap_between_its_atomic_planes_ang": 1.92}, "perfect_crystal_r2SCAN": {"space_group": "Fd-3m (227)", "conventional_cell_to_which_the_indices_refer": {"a_ang": 5.44}, "gap_eV": 0.8, "atoms": [{"element": "Si", "neighbours_ang": "4 Si at 2.356", "bader_charge_e": 0.0}]}, "guest_in_the_crystal_r2SCAN": {"distance_from_the_cut's_middle_ang": 0.96, "neighbours_ang": "4 Si at 2.439, 6 Si at 2.736", "bader_charge_e": 0.85, "expansion_along_the_normal_ang": 0.0, "gap_eV": 0.0, "starts_on_the_coarser_mesh": [{"start": "one of the search's", "ended": "as the one given"}, {"start": "a shake of the best", "energy_eV": 0.0}], "structure": {"cell_ang": [[7.693, -5.44, 0.0], [7.693, 5.44, 0.0], [-1.923, -2.72, 17.312]], "atoms_ang": ["Si 3.849 5.440 0.958", "Si 1.936 1.361 0.953", "Si 5.780 8.204 2.922", "Si 3.861 4.077 2.875", "Si 7.706 10.893 4.799", "Si 5.781 6.801 4.807", "Si 9.629 13.611 6.717", "Si 7.706 9.528 6.715", "Si 11.553 16.330 8.638", "Si 9.630 12.248 8.635", "Si 13.480 19.048 10.559", "Si 11.554 14.965 10.554", "Si 15.400 21.767 12.480", "Si 13.474 17.677 12.474", "Si 17.316 24.480 14.393", "Si 15.403 20.401 14.397", "Si 19.246 27.220 16.333", "Si 17.257 23.075 16.329", "Si 7.712 5.440 0.960", "Si 5.781 1.367 0.952", "Si 9.625 8.167 2.872", "Si 7.700 4.078 2.876", "Si 11.548 10.888 4.791", "Si 9.627 6.810 4.795", "Si 13.475 13.612 6.722", "Si 11.552 9.526 6.711", "Si 15.400 16.331 8.636", "Si 13.477 12.248 8.638", "Si 17.322 19.053 10.554", "Si 15.402 14.970 10.555", "Si 19.248 21.762 12.478", "Si 17.314 17.698 12.477", "Si 21.179 24.480 14.393", "Si 19.248 20.407 14.398", "Si 23.044 27.171 16.333", "Si 21.235 23.076 16.331", "Si 11.554 5.447 0.946", "Si 9.626 1.361 0.953", "Si 13.473 8.162 2.875", "Si 11.540 4.098 2.874", "Si 15.400 10.888 4.794", "Si 13.474 6.805 4.796", "Si 17.321 13.610 6.718", "Si 15.399 9.527 6.714", "Si 19.246 16.331 8.630", "Si 17.323 12.247 8.636", "Si 21.173 19.053 10.556", "Si 19.248 14.961 10.543", "Si 23.096 21.767 12.480", "Si 21.182 17.698 12.478", "Si 25.020 24.487 14.406", "Si 23.092 20.401 14.397", "Si 26.939 27.189 16.332", "Si 25.020 23.134 16.331", "Si 15.394 5.447 0.947", "Si 13.475 1.413 1.014", "Si 17.321 8.167 2.872", "Si 15.408 4.098 2.873", "Si 19.241 10.893 4.799", "Si 17.322 6.810 4.794", "Si 21.169 13.610 6.716", "Si 19.245 9.529 6.716", "Si 23.092 16.330 8.635", "Si 21.170 12.248 8.636", "Si 25.015 19.048 10.559", "Si 23.094 14.970 10.555", "Si 26.941 21.804 12.432", "Si 25.022 17.678 12.473", "Si 28.861 24.487 14.407", "Si 26.941 20.452 14.337", "Si 30.834 27.171 16.332", "Si 28.859 23.134 16.332", "Li 11.551 -2.713 16.335"]}}, "guest_on_a_face_r2SCAN": {"face": "upper", "height_over_the_host's_outermost_atom_ang": 1.25, "neighbours_ang": "1 Si at 2.640, 2 Si at 2.701, 1 Si at 3.198", "bader_charge_e": 0.89, "moment_muB": 0.0, "slab_gap_eV": 0.0, "work_function_eV": {"upper_face": 4.11, "lower_face": 5.19}, "moment_muB_per_cell": 1.04, "starts_on_the_coarser_mesh": [{"start": "one of the search's", "energy_eV": 0.07, "face": "upper", "height_over_the_host's_outermost_atom_ang": 1.31, "neighbours_ang": "1 Si at 2.625, 2 Si at 2.692"}, {"start": "one of the search's", "energy_eV": 0.07, "face": "upper", "height_over_the_host's_outermost_atom_ang": 1.32, "neighbours_ang": "1 Si at 2.623, 1 Si at 2.692, 1 Si at 2.707"}, {"start": "one of the search's", "energy_eV": 0.13, "face": "upper", "height_over_the_host's_outermost_atom_ang": 0.23, "neighbours_ang": "1 Si at 2.636, 2 Si at 2.802, 1 Si at 2.832, 1 Si at 2.847, 2 Si at 3.106"}, {"start": "one of the search's", "energy_eV": 0.13, "face": "upper", "height_over_the_host's_outermost_atom_ang": 0.19, "neighbours_ang": "1 Si at 2.633, 2 Si at 2.793, 1 Si at 2.803, 1 Si at 2.848, 2 Si at 3.078"}, {"start": "a trial of moments on every atom", "ended": "as the one given"}, {"start": "a shake of the best", "energy_eV": 0.0}], "structure": {"cell_ang": [[7.693, -5.44, 0.0], [7.693, 5.44, 0.0], [0.0, 0.0, 27.9]], "atoms_ang": ["Si 3.844 5.843 6.765", "Si 1.921 1.513 6.061", "Si 5.768 8.135 8.125", "Si 3.845 4.035 8.190", "Si 7.692 10.892 10.102", "Si 5.768 6.813 10.083", "Si 9.615 13.600 12.020", "Si 7.692 9.520 12.020", "Si 11.538 16.320 13.943", "Si 9.615 12.240 13.943", "Si 13.462 19.040 15.867", "Si 11.538 14.960 15.867", "Si 15.388 21.741 17.810", "Si 13.462 17.687 17.798", "Si 17.314 24.514 19.722", "Si 15.361 20.410 19.761", "Si 19.245 27.023 21.834", "Si 17.214 23.002 21.492", "Si 7.692 5.843 6.765", "Si 5.768 1.512 6.063", "Si 9.615 8.134 8.124", "Si 7.692 4.035 8.190", "Si 11.538 10.892 10.102", "Si 9.615 6.814 10.082", "Si 13.462 13.600 12.020", "Si 11.538 9.520 12.020", "Si 15.385 16.320 13.943", "Si 13.462 12.240 13.943", "Si 17.308 19.040 15.867", "Si 15.385 14.960 15.867", "Si 19.231 21.779 17.778", "Si 17.317 17.690 17.800", "Si 21.155 24.431 19.754", "Si 19.241 20.390 19.696", "Si 23.065 27.023 21.834", "Si 21.155 23.312 21.905", "Si 11.538 5.843 6.766", "Si 9.615 1.513 6.061", "Si 13.462 8.135 8.125", "Si 11.538 4.035 8.191", "Si 15.385 10.892 10.102", "Si 13.462 6.814 10.082", "Si 17.308 13.600 12.020", "Si 15.385 9.520 12.020", "Si 19.232 16.320 13.943", "Si 17.308 12.240 13.943", "Si 21.155 19.040 15.867", "Si 19.232 14.960 15.867", "Si 23.079 21.779 17.778", "Si 21.155 17.654 17.778", "Si 24.996 24.514 19.722", "Si 23.069 20.390 19.696", "Si 26.990 27.547 21.246", "Si 25.096 23.002 21.492", "Si 15.385 5.843 6.766", "Si 13.462 1.513 6.065", "Si 17.308 8.134 8.124", "Si 15.385 4.035 8.191", "Si 19.231 10.892 10.102", "Si 17.308 6.814 10.082", "Si 21.155 13.600 12.020", "Si 19.232 9.520 12.020", "Si 23.078 16.320 13.943", "Si 21.155 12.240 13.943", "Si 25.001 19.040 15.867", "Si 23.078 14.960 15.867", "Si 26.922 21.741 17.810", "Si 24.992 17.690 17.800", "Si 28.848 24.496 19.697", "Si 26.948 20.410 19.761", "Si 30.706 27.547 21.246", "Si 28.848 22.697 21.153", "Li 5.768 3.880 23.151"]}}, "clean_slab_r2SCAN": {"slab_gap_eV": 0.0, "work_function_eV": 5.16, "largest_move_from_the_crystal's_sites_ang": 0.65}, "rigid_opening_with_guests_r2SCAN": {"columns": ["opening_ang", "energy_J_per_m2", "traction_GPa", "gap_eV", "largest_moment_muB"], "rows": ["0 | 0.0 | -0.32 | 0.0 | –", "0.25 | 0.224 | 16.2 | 0.0 | –", "0.45 | 0.611 | 21.8 | 0.0 | –", "0.65 | 1.069 | 23.6 | 0.0 | –", "0.71 | 1.21 | 23.6 | 0.0 | –", "0.9 | 1.655 | 23.0 | 0.0 | –", "1.4 | 2.682 | 17.1 | 0.0 | –", "2.2 | 3.451 | 3.49 | 0.0 | 0.23", "apart | 3.649 | – | 0.0 | 0.25"]}, "rigid_opening_clean_r2SCAN": {"columns": ["opening_ang", "energy_J_per_m2", "traction_GPa", "gap_eV", "largest_moment_muB"], "rows": ["0 | 0.0 | 0.0 | 0.82 | –", "0.25 | 0.24 | 17.1 | 0.75 | –", "0.45 | 0.652 | 23.3 | 0.69 | –", "0.65 | 1.145 | 25.5 | 0.56 | –", "0.73 | 1.349 | 25.6 | 0.49 | –", "0.9 | 1.781 | 24.9 | 0.33 | –", "1.4 | 2.888 | 18.2 | 0.0 | –", "2.2 | 3.687 | 3.78 | 0.0 | 0.22", "apart | 3.897 | – | 0.0 | 0.24"]}, "notes_on_the_results": {"doubts": ["From either of two starts, a single point for PBEsol's value kept under half the moments of the state that it repeats, so it may be another magnetic state's.", "HSE06 ended with another total moment than r²SCAN's, so its value may be another state's.", "Even in the plane's own cell, the clean faces are a reconstruction that the search found, and which may need heat to form. Relaxed as they were cut, their work without spin is 0.48 J/m², or 14%, higher."]}, "run_times": ["r²SCAN relaxation of the crystal, in VASP (2 atoms): 70 s on 16 vCPUs (AMD EPYC).", "a search of cuts and their faces on the learned potential PET-MAD (18 atoms): 143 s on 16 vCPUs (AMD EPYC).", "r²SCAN relaxation of a slab, in VASP, 5 runs (18 atoms): 168 to 2,052 s each on 16 vCPUs (AMD EPYC).", "r²SCAN trial of moments, in VASP (18 atoms): 282 s on 16 vCPUs (AMD EPYC).", "r²SCAN relaxation of a slab, from a shake, in VASP (18 atoms): 363 s on 16 vCPUs (AMD EPYC).", "a search of faces in a wider cell on the learned potential PET-MAD (72 atoms): 863 s on 16 vCPUs (AMD EPYC).", "r²SCAN relaxation of a slab, in VASP, 6 runs (72 to 73 atoms): 643 to 12,711 s each on 32 vCPUs (AMD EPYC, Intel Xeon).", "r²SCAN trial of moments, in VASP, 10 runs (72 to 73 atoms): 1,355 to 4,221 s each on 32 vCPUs (AMD EPYC).", "r²SCAN relaxation of a slab, from a shake, in VASP, 2 runs (72 to 73 atoms): 2,056 to 5,507 s each on 32 vCPUs (AMD EPYC, Intel Xeon).", "a search of a guest's sites on the learned potential PET-MAD (72 atoms): 636 s on 16 vCPUs (AMD EPYC).", "r²SCAN single point of the closed cell, in VASP, 5 runs (72 to 73 atoms): 142 to 978 s each on 32 vCPUs (AMD EPYC, Intel Xeon).", "r²SCAN single point of a slab, in VASP, 7 runs (72 to 73 atoms): 518 to 5,398 s each on 32 vCPUs (AMD EPYC, Intel Xeon).", "r²SCAN single point of a partly opened cut, in VASP, 14 runs (72 to 73 atoms): 776 to 6,195 s each on 32 vCPUs (AMD EPYC, Intel Xeon).", "PBEsol relaxation of the crystal, in VASP (2 atoms): 32 s on 16 vCPUs (AMD EPYC).", "PBEsol single point of the closed cell, in VASP, 2 runs (72 to 73 atoms): 401 to 592 s each on 32 vCPUs (AMD EPYC, Intel Xeon).", "PBEsol single point of a slab, in VASP, 7 runs (72 to 73 atoms): 436 to 2,012 s each on 32 vCPUs (AMD EPYC, Intel Xeon).", "PBEsol single point of a partly opened cut, in VASP, 2 runs (72 to 73 atoms): 519 to 767 s each on 32 vCPUs (AMD EPYC, Intel Xeon).", "r²SCAN+rVV10 single point of the closed cell, in VASP, 2 runs (72 to 73 atoms): 490 to 1,182 s each on 32 vCPUs (AMD EPYC).", "r²SCAN+rVV10 single point of a slab, in VASP, 4 runs (72 to 73 atoms): 1,702 to 4,988 s each on 32 vCPUs (AMD EPYC, Intel Xeon).", "r²SCAN+rVV10 single point of a partly opened cut, in VASP, 2 runs (72 to 73 atoms): 1,199 to 2,448 s each on 32 vCPUs (AMD EPYC, Intel Xeon).", "HSE06 single point of the closed cell, in VASP, 2 runs (72 to 73 atoms): 1,083 to 1,262 s each on 32 vCPUs (AMD EPYC).", "HSE06 single point of a slab, in VASP, 3 runs (72 to 73 atoms): 1,965 to 11,769 s each on 32 vCPUs (AMD EPYC, Intel Xeon).", "a search of a guest's sites under the faces on the learned potential PET-MAD, 2 runs (72 atoms): 73 to 88 s each on 16 vCPUs (AMD EPYC).", "a search of a guest's sites in the crystal on the learned potential PET-MAD (72 atoms): 279 s on 16 vCPUs (AMD EPYC).", "r²SCAN relaxation of the crystal with its guest, in VASP (73 atoms): 1,012 s on 32 vCPUs (AMD EPYC).", "r²SCAN relaxation of the crystal with its guest, from a shake, in VASP (73 atoms): 1,377 s on 32 vCPUs (AMD EPYC)."]}